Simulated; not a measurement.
{"material": "Im-3m W(110) on P6₃mc Al₄SiC₄(10-10)", "family": "metals on semiconductors and insulators", "design": {"substrate": "Al4SiC4", "film": "W", "fit": 1}, "method": "One abrupt interface between two stoichiometric slabs in vacuum, at 0 K, with the film strained to the substrate. Indices are on the axes of each space group's standard setting. Each crystal was relaxed beforehand in r²SCAN+rVV10 in VASP. The learned potential PET-MAD ranked its faces and endings, and with D3 chose the arrangement, and but for magnetic metals and some other magnets set the film's thinning and inner displacements and each slab's far face, which DFT holds as they are. r²SCAN+rVV10 in our DFT code (PAW, 480 eV, dipole correction) relaxed up to 6 Å on each side of the interface, and the same atoms of each slab alone, for up to three pairs of endings. The values are those of the pair with the highest work of separation less the cost of its two cuts, which is the potential's less what the bare slabs gain in DFT. Band edges are those of the unstrained bulk crystals in HSE06, plus any spin–orbit shift from r²SCAN in VASP, lined up by the atoms' potentials in each slab's middle, and followed to the interface along any field there.", "check_against_measurements": {"summary": "The barriers were compared with published measurements on 249 pairs, whatever face was measured and with a pair's two barriers related by its measured gap, and were 0.45 eV off for electrons and 0.53 for holes (root mean square), with the largest misses on wide gaps. Their differences between two substrates under one metal beat predicting none, though for electrons only narrowly without the gaps of over 5 eV, but those between two metals on one substrate didn't: they were 0.44 eV off against 0.38, though 70% of those measured at 0.2 eV or more had the right sign. The works were compared with those of 62 pairs, mostly from liquid drops on ceramics or glass and then raised by 28% (the median by which the solid metals' calculated surface energies exceed their liquids' measured surface tensions), and were 0.76 J/m² too high on average, most of all on nitrides, SiC and diamond, and their differences were worse than predicting none (1.04 against 0.54 J/m²). The dipole is unchecked. Where two metals' barriers were calculated to differ by 0.65 eV or more, the measured difference was typically a third of that, so a ranking of metals is the calculation's, and may not hold in real contacts. The 25 electron barriers that were calculated at 0.6 eV or less, with 1.5 eV or more for holes, were 0.5 eV too low on average. About a fifth of the library was added after this comparison: most of its magnets, ordered alloys and semimetals, every crystal of over 24 atoms, and those with Pr, Nd or a noble gas. Eleven electron barriers with those metals, seven of them Cr's, were then 0.77 eV off, or 0.43 without Cr on BN, which was 2.2 eV too low. Three more were stopped unfinished.", "properties": {"electron barrier": {"bar": "missed, with an error in a change of substrate of 0.63 eV, against a bar of 0.40 and 1.31 for predicting no change", "least_change_taken_as_resolved": "0.65 eV"}, "hole barrier": {"bar": "missed, with an error in a change of substrate of 0.80 eV, against a bar of 0.40 and 1.71 for predicting no change", "least_change_taken_as_resolved": "0.8 eV"}}, "failed": {"a barrier's change between two metals on one substrate": "an error of 0.44 eV, against a bar of 0.40 and 0.38 for predicting no change", "work of separation": "an error in a change of 1.04 J/m², against a bar of 0.45 and 0.54 for predicting no change"}}, "warnings": ["Nothing tests how far the two crystals would react in time, or whether this interface could be grown. Other faces, endings or oxygen contents can give very different values."], "caution": "Some of these results are doubtful; see the notes after them.", "substrate": {"formula": "Al4SiC4", "space_group": "P6_3mc", "lattice_lengths_A": [3.27, 3.27, 21.644], "face": "(10-10)", "cells_in_the_ending": 1, "outer_planes_before_relaxing": "Al₃C₂, Al₂Si₂C₄ at 0.9 Å, Al₃C₂ at 1.9 Å, Al₃C₂ at 2.8 Å", "on_the_relaxed_bare_face": "each element's outermost atom lies at a depth of 0.0 Å for C, 0.0 Å for Al and 1.1 Å for Si", "hse06_gap_eV": 1.93, "r2scan_rvv10_gap_without_spin_orbit_coupling_eV": 1.44, "spin_orbit_coupling_included": false, "bare_ionisation_energy_eV": 5.06, "bare_electron_affinity_eV": 3.13}, "film": {"formula": "W", "space_group": "Im-3m", "lattice_lengths_A": [3.159, 3.159, 3.159], "face": "(110)", "cells_in_the_ending": 1, "outer_planes_before_relaxing": "W, W at 2.2 Å", "note": "The lattice lengths are the unstrained crystal's, and the bare levels the strained film's.", "bare_work_function_eV": 5.02}, "fit": "10 cells of W(110) on 1 of Al₄SiC₄(10-10), with [001] along [1-210], in 70.8 Å² and 204 atoms; the film is strained by +3.5% and −3.1% in the plane and +0.2% along its normal", "values": {"electron_barrier_eV": 0.76, "hole_barrier_eV": 1.17, "work_of_separation_J_per_m2": 3.33, "shortest_distance_across_A": 2.14, "interface_dipole_eV": 1.13}, "standard_errors": {}, "definitions": {"electron_barrier_eV": "The substrate's conduction edge less the Fermi level.", "hole_barrier_eV": "The Fermi level less the substrate's valence edge.", "work_of_separation_J_per_m2": "The energy to part the interface into two relaxed slabs, with the film still strained.", "shortest_distance_across_A": "The shortest distance between an atom of the substrate and one of the film.", "interface_dipole_eV": "How far joining raises the film's levels against the substrate's, from where a common vacuum level puts them."}, "search": ["the learned potential PET-MAD, with D3's dispersion, relaxed 32 placings, and has a work of separation of 3.33 J/m² for this one", "Al₄SiC₄ ends, before relaxing and in one cell of its face, in Al₃C₂, Al₂Si₂C₄ at 0.9 Å, Al₃C₂ at 1.9 Å, Al₃C₂ at 2.8 Å"], "other_endings": [], "bonding": "shortest distance across 2.14 Å (W–C, the film's atom first); contacts within 1.17 times their covalent radii and 0.7 Å of both atoms' shortest: W–C 9.9 per nm² at 2.14–2.43 Å, W–Al 18.4 per nm² at 2.63–3.00 Å, W–Si 4.2 per nm² at 2.63–3.06 Å", "structure": {"cell_A": [[3.27, 0.0, 0.0], [0.0, 21.644, 0.0], [0.0, 0.0, 48.0]], "symbols": "Al Al Al C C Al Al Si Si C C C C Al Al Al C C Al Al Al C C Al Al Si Si C C C C Al Al Al C C Al Al Al C C Al Al Si Si C C C C Al Al Al C C Al Al Al C C Al Al Si Si C C C C Al Al Al C C Al Al Al C C Al Al Si Si C C C C Al Al Al C C Al Al Al C C Al Al Si Si C C C C Al Al Al C C Al Al Al C C Al Al Si Si C C C C Al Al Al C C Al Al Al C C Al Al Si Si C C C C Al Al Al C C W W W W W W W W W W W W W W W W W W W W W W W W W W W W W W W W W W W W W W W W W W W W W W W W W W W W W W W W W W W W", "substrate_atoms": 144, "positions_from_the_learned_potential_A": [[3.27, 9.3, 6.69], [3.26, 4.3, 7.11], [3.27, 13.11, 6.97], [3.27, 6.15, 7.17], [3.27, 11.26, 6.67], [1.63, 21.41, 7.6], [1.63, 11.01, 7.66], [1.63, 17.73, 8.05], [1.63, 6.82, 7.74], [1.64, 19.44, 7.62], [1.63, 8.72, 7.5], [1.63, 14.05, 7.84], [1.63, 3.31, 7.85], [3.27, 19.76, 8.61], [3.27, 15.06, 8.65], [3.27, 2.26, 8.58], [3.27, 17.05, 8.73], [3.27, 0.3, 8.4], [1.63, 9.03, 9.49], [1.64, 4.34, 9.63], [1.64, 13.1, 9.66], [1.64, 6.32, 9.71], [1.63, 11.21, 9.59], [3.27, 0.04, 10.43], [3.27, 10.83, 10.53], [3.27, 17.68, 10.64], [3.27, 6.87, 10.57], [3.27, 19.52, 10.52], [3.27, 8.74, 10.49], [3.27, 14.15, 10.59], [3.27, 3.29, 10.57], [1.63, 19.9, 11.48], [1.63, 15.11, 11.51], [1.63, 2.33, 11.46], [1.63, 17.08, 11.51], [1.63, 0.39, 11.4], [0.0, 9.04, 12.42], [0.0, 4.31, 12.42], [0.0, 13.14, 12.42], [0.0, 6.26, 12.42], [0.0, 11.23, 12.42], [1.64, 0.05, 13.37], [1.64, 10.88, 13.37], [1.64, 17.68, 13.37], [1.64, 6.86, 13.37], [1.64, 19.54, 13.37], [1.64, 8.71, 13.37], [1.64, 14.15, 13.37], [1.64, 3.33, 13.37], [0.0, 19.86, 14.31], [0.0, 15.13, 14.31], [0.0, 2.32, 14.31], [0.0, 17.09, 14.31], [0.0, 0.41, 14.31], [1.64, 9.04, 15.25], [1.64, 4.31, 15.25], [1.64, 13.14, 15.25], [1.64, 6.26, 15.25], [1.64, 11.23, 15.25], [0.0, 0.05, 16.2], [0.0, 10.88, 16.2], [0.0, 17.68, 16.2], [0.0, 6.86, 16.2], [0.0, 19.54, 16.2], [0.0, 8.71, 16.2], [0.0, 14.15, 16.2], [0.0, 3.33, 16.2], [1.63, 19.86, 17.14], [1.63, 15.13, 17.14], [1.63, 2.32, 17.14], [1.63, 17.09, 17.14], [1.63, 0.41, 17.14], [0.0, 9.04, 18.09], [0.0, 4.31, 18.09], [0.0, 13.14, 18.09], [0.0, 6.26, 18.09], [0.0, 11.23, 18.09], [1.63, 0.05, 19.03], [1.63, 10.88, 19.03], [1.63, 17.68, 19.03], [1.63, 6.86, 19.03], [1.63, 19.54, 19.03], [1.63, 8.71, 19.03], [1.63, 14.15, 19.03], [1.63, 3.33, 19.03], [3.27, 19.86, 19.97], [3.27, 15.13, 19.97], [3.27, 2.32, 19.97], [3.27, 17.09, 19.97], [3.27, 0.41, 19.97], [1.64, 9.04, 20.92], [1.64, 4.31, 20.92], [1.64, 13.14, 20.92], [1.64, 6.26, 20.92], [1.64, 11.23, 20.92], [0.0, 0.05, 21.86], [0.0, 10.88, 21.86], [0.0, 17.68, 21.86], [0.0, 6.86, 21.86], [0.0, 19.54, 21.86], [0.0, 8.71, 21.86], [0.0, 14.15, 21.86], [0.0, 3.33, 21.86], [1.63, 19.86, 22.81], [1.63, 15.13, 22.81], [1.63, 2.32, 22.81], [1.63, 17.09, 22.81], [1.63, 0.41, 22.81], [0.0, 9.01, 23.85], [0.0, 4.32, 23.71], [0.0, 13.1, 23.67], [0.0, 6.33, 23.79], [0.0, 11.2, 23.82], [1.64, 0.02, 24.72], [1.64, 10.82, 24.83], [1.64, 17.67, 24.57], [1.64, 6.91, 24.79], [1.64, 19.52, 24.7], [1.64, 8.77, 24.98], [1.64, 14.12, 24.57], [1.64, 3.32, 24.57], [0.0, 19.85, 25.63], [0.0, 15.1, 25.47], [0.0, 2.25, 25.5], [0.0, 17.05, 25.37], [0.0, 0.31, 25.76], [1.64, 9.24, 27.01], [1.64, 4.31, 26.46], [1.64, 13.15, 26.34], [1.64, 6.28, 26.6], [1.64, 11.28, 26.8], [0.0, 21.48, 27.7], [0.0, 11.65, 27.87], [3.27, 17.47, 27.16], [0.0, 6.69, 27.65], [0.0, 19.39, 27.54], [0.0, 8.61, 28.21], [3.27, 14.07, 27.25], [0.0, 3.26, 27.16], [1.64, 18.98, 28.44], [1.63, 14.98, 28.12], [1.64, 2.47, 28.13], [1.64, 16.95, 27.96], [1.64, 0.55, 28.73], [0.01, 7.94, 41.33], [1.63, 7.94, 39.18], [3.27, 7.95, 36.95], [1.63, 7.96, 34.68], [3.27, 7.94, 32.37], [1.62, 7.92, 29.89], [0.01, 12.27, 41.33], [1.63, 12.27, 39.18], [3.27, 12.27, 36.95], [1.63, 12.25, 34.67], [3.27, 12.22, 32.41], [1.63, 12.18, 30.23], [1.64, 10.11, 41.33], [3.27, 10.11, 39.18], [1.63, 10.11, 36.95], [3.27, 10.1, 34.67], [1.63, 10.05, 32.37], [3.26, 10.03, 30.13], [0.01, 16.6, 41.33], [1.63, 16.6, 39.18], [3.27, 16.6, 36.95], [1.63, 16.56, 34.71], [3.27, 16.56, 32.47], [1.63, 16.67, 30.18], [1.64, 14.43, 41.33], [3.27, 14.44, 39.18], [1.63, 14.44, 36.95], [3.27, 14.4, 34.69], [1.63, 14.41, 32.42], [3.27, 14.39, 30.22], [0.01, 20.93, 41.33], [1.63, 20.93, 39.18], [3.27, 20.93, 36.95], [1.63, 20.94, 34.77], [3.27, 20.98, 32.61], [1.63, 20.98, 30.48], [1.64, 18.76, 41.33], [3.27, 18.77, 39.18], [1.63, 18.77, 36.95], [3.27, 18.74, 34.76], [1.63, 18.73, 32.6], [3.27, 18.85, 30.51], [0.01, 3.61, 41.33], [1.63, 3.62, 39.18], [3.27, 3.62, 36.95], [1.63, 3.66, 34.73], [3.27, 3.65, 32.54], [1.63, 3.7, 30.48], [1.64, 1.45, 41.33], [3.27, 1.45, 39.18], [1.63, 1.45, 36.95], [3.27, 1.48, 34.75], [1.63, 1.48, 32.56], [3.27, 1.5, 30.25], [1.64, 5.78, 41.33], [3.27, 5.78, 39.18], [1.63, 5.78, 36.95], [3.27, 5.82, 34.7], [1.63, 5.87, 32.44], [3.27, 5.78, 30.18]], "relaxed_positions_A": [[3.27, 9.3, 6.69], [3.26, 4.3, 7.11], [3.27, 13.11, 6.97], [3.27, 6.15, 7.17], [3.27, 11.26, 6.67], [1.63, 21.41, 7.6], [1.63, 11.01, 7.66], [1.63, 17.73, 8.05], [1.63, 6.82, 7.74], [1.64, 19.44, 7.62], [1.63, 8.72, 7.5], [1.63, 14.05, 7.84], [1.63, 3.31, 7.85], [3.27, 19.76, 8.61], [3.27, 15.06, 8.65], [3.27, 2.26, 8.58], [3.27, 17.05, 8.73], [3.27, 0.3, 8.4], [1.63, 9.03, 9.49], [1.64, 4.34, 9.63], [1.64, 13.1, 9.66], [1.64, 6.32, 9.71], [1.63, 11.21, 9.59], [3.27, 0.04, 10.43], [3.27, 10.83, 10.53], [3.27, 17.68, 10.64], [3.27, 6.87, 10.57], [3.27, 19.52, 10.52], [3.27, 8.74, 10.49], [3.27, 14.15, 10.59], [3.27, 3.29, 10.57], [1.63, 19.9, 11.48], [1.63, 15.11, 11.51], [1.63, 2.33, 11.46], [1.63, 17.08, 11.51], [1.63, 0.39, 11.4], [0.0, 9.04, 12.42], [0.0, 4.31, 12.42], [0.0, 13.14, 12.42], [0.0, 6.26, 12.42], [0.0, 11.23, 12.42], [1.64, 0.05, 13.37], [1.64, 10.88, 13.37], [1.64, 17.68, 13.37], [1.64, 6.86, 13.37], [1.64, 19.54, 13.37], [1.64, 8.71, 13.37], [1.64, 14.15, 13.37], [1.64, 3.33, 13.37], [0.0, 19.86, 14.31], [0.0, 15.13, 14.31], [0.0, 2.32, 14.31], [0.0, 17.09, 14.31], [0.0, 0.41, 14.31], [1.64, 9.04, 15.25], [1.64, 4.31, 15.25], [1.64, 13.14, 15.25], [1.64, 6.26, 15.25], [1.64, 11.23, 15.25], [0.0, 0.05, 16.2], [0.0, 10.88, 16.2], [0.0, 17.68, 16.2], [0.0, 6.86, 16.2], [0.0, 19.54, 16.2], [0.0, 8.71, 16.2], [0.0, 14.15, 16.2], [0.0, 3.33, 16.2], [1.63, 19.86, 17.14], [1.63, 15.13, 17.14], [1.63, 2.32, 17.14], [1.63, 17.09, 17.14], [1.63, 0.41, 17.14], [0.0, 9.04, 18.09], [0.0, 4.31, 18.09], [0.0, 13.14, 18.09], [0.0, 6.26, 18.09], [0.0, 11.23, 18.09], [1.63, 0.05, 19.03], [1.63, 10.88, 19.03], [1.63, 17.68, 19.03], [1.63, 6.86, 19.03], [1.63, 19.54, 19.03], [1.63, 8.71, 19.03], [1.63, 14.15, 19.03], [1.63, 3.33, 19.03], [3.27, 19.86, 19.97], [3.27, 15.13, 19.97], [3.27, 2.32, 19.97], [3.27, 17.09, 19.97], [3.27, 0.41, 19.97], [1.64, 9.04, 20.92], [1.64, 4.31, 20.92], [1.64, 13.14, 20.92], [1.64, 6.26, 20.92], [1.64, 11.23, 20.92], [0.0, 0.05, 21.86], [0.0, 10.88, 21.86], [0.0, 17.68, 21.86], [0.0, 6.86, 21.86], [0.0, 19.54, 21.86], [0.0, 8.71, 21.86], [0.0, 14.15, 21.86], [0.0, 3.33, 21.86], [1.63, 19.86, 22.81], [1.63, 15.13, 22.81], [1.63, 2.32, 22.81], [1.63, 17.09, 22.81], [1.63, 0.41, 22.81], [-0.0, 9.03, 23.85], [-0.0, 4.32, 23.72], [-0.0, 13.09, 23.68], [-0.0, 6.31, 23.77], [-0.0, 11.19, 23.82], [1.63, 0.03, 24.75], [1.63, 10.82, 24.83], [1.63, 17.68, 24.58], [1.63, 6.9, 24.77], [1.63, 19.53, 24.71], [1.63, 8.76, 24.96], [1.63, 14.1, 24.58], [1.63, 3.32, 24.58], [-0.0, 19.87, 25.67], [-0.0, 15.09, 25.48], [0.0, 2.28, 25.56], [-0.0, 17.04, 25.36], [-0.0, 0.33, 25.8], [1.63, 9.17, 27.01], [1.63, 4.33, 26.47], [1.63, 13.13, 26.42], [1.63, 6.31, 26.59], [1.63, 11.23, 26.8], [-0.0, 21.5, 27.78], [-0.0, 11.46, 27.9], [3.27, 17.43, 27.17], [-0.0, 6.67, 27.66], [-0.0, 19.37, 27.56], [-0.0, 8.65, 28.29], [3.27, 14.07, 27.25], [0.0, 3.32, 27.21], [1.63, 18.93, 28.46], [1.63, 14.96, 28.18], [1.64, 2.54, 28.21], [1.63, 16.91, 27.95], [1.63, 0.6, 28.8], [0.01, 7.92, 41.39], [1.64, 7.93, 39.24], [3.27, 7.93, 37.01], [1.63, 7.94, 34.74], [3.27, 7.89, 32.39], [1.63, 7.91, 29.93], [0.01, 12.25, 41.39], [1.64, 12.26, 39.24], [3.27, 12.26, 37.01], [1.63, 12.23, 34.72], [3.27, 12.2, 32.47], [1.63, 12.17, 30.28], [1.64, 10.09, 41.39], [3.27, 10.09, 39.24], [1.63, 10.09, 37.01], [3.27, 10.07, 34.72], [1.63, 10.01, 32.42], [3.27, 10.03, 30.19], [0.01, 16.58, 41.39], [1.64, 16.58, 39.24], [3.27, 16.59, 37.01], [1.63, 16.55, 34.76], [3.27, 16.54, 32.53], [1.63, 16.65, 30.23], [1.64, 14.42, 41.39], [3.27, 14.42, 39.24], [1.63, 14.42, 37.01], [3.27, 14.39, 34.75], [1.63, 14.4, 32.48], [3.27, 14.38, 30.28], [0.01, 20.91, 41.39], [1.64, 20.91, 39.24], [3.27, 20.92, 37.01], [1.63, 20.92, 34.81], [3.27, 20.97, 32.62], [1.63, 20.96, 30.51], [1.64, 18.75, 41.39], [3.27, 18.75, 39.24], [1.63, 18.75, 37.01], [3.27, 18.74, 34.8], [1.63, 18.73, 32.62], [3.27, 18.82, 30.52], [0.01, 3.6, 41.39], [1.64, 3.6, 39.24], [3.27, 3.6, 37.01], [1.63, 3.65, 34.79], [3.27, 3.65, 32.59], [1.63, 3.7, 30.57], [1.64, 1.43, 41.39], [3.27, 1.43, 39.24], [1.63, 1.44, 37.01], [3.27, 1.46, 34.8], [1.63, 1.48, 32.6], [3.27, 1.47, 30.3], [1.64, 5.76, 41.39], [3.27, 5.76, 39.24], [1.63, 5.76, 37.01], [3.27, 5.8, 34.76], [1.63, 5.85, 32.48], [3.27, 5.74, 30.12]], "largest_force_eV_per_A": 0.055}, "notes_on_the_results": {"known_limit": "Against measurements of liquid metals on crystals with a gap, this method's works of separation did worse than predicting no change. They are those of ideal, clean faces, and can be many times the measured ones, above all on diamond, SiC and nitrides. ", "warnings": ["Alone, the slab of Al₄SiC₄ has states deep in its gap, as a face that isn't fully reconstructed does. Its bare levels, the dipole and the work may therefore be far from a real surface's, and so may the line-up where the crystals hardly bond."]}, "run_times": ["structure search with the learned potential PET-MAD and D3 (204 atoms): 610 s on 16 vCPUs (AMD EPYC).", "r²SCAN+rVV10 potentials and edges of a bulk crystal in our DFT code (18 atoms): 5 s on 16 vCPUs (AMD EPYC).", "HSE06 band edges of a bulk crystal in our DFT code (18 atoms): 8 s on 16 vCPUs (AMD EPYC).", "r²SCAN+rVV10 relaxation of a slab in our DFT code, 3 runs (60 to 204 atoms): 129 to 1,173 s each on 16 vCPUs (AMD EPYC, Intel Xeon).", "r²SCAN+rVV10 single point of a slab in our DFT code (204 atoms): 302 s on 60 vCPUs (Intel Xeon).", "r²SCAN+rVV10 single point of a slab in our DFT code, 2 runs (60 to 144 atoms): 84 to 115 s each on 16 vCPUs (AMD EPYC, Intel Xeon)."]}